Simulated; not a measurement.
{"material": "Pnma LaInO₃(100) on P6₃/mmc LaSeF(10-12)", "family": "junctions of semiconductors and insulators", "design": {"substrate": "LaSeF", "film": "LaInO3", "fit": 1}, "method": "One abrupt interface between two stoichiometric slabs in vacuum, at 0 K, with the film strained to the substrate. Indices are on the axes of each space group's standard setting. Each crystal was relaxed beforehand in r²SCAN+rVV10 in VASP. The learned potential PET-MAD ranked its faces and endings, and with D3 chose the arrangement, and but for magnetic metals and some other magnets set the film's thinning and inner displacements and each slab's far face, which DFT holds as they are. r²SCAN+rVV10 in our DFT code (PAW, 480 eV, dipole correction) relaxed up to 6 Å on each side of the interface, and the same atoms of each slab alone, for up to three pairs of endings. The values are those of the pair with the highest work of separation less the cost of its two cuts, which is the potential's less what the bare slabs gain in DFT. Band edges are those of the unstrained bulk crystals in HSE06, plus any spin–orbit shift from r²SCAN in VASP, lined up by the atoms' potentials in each slab's middle, and followed to the interface along any field there.", "check_against_measurements": {"summary": "The valence offsets were compared with published measurements on 103 pairs, whatever face was measured, and the conduction offsets on 40, many of them derived from measured gaps. They were 0.91 and 0.93 eV off (root mean square). Half of the valence offsets were within 0.38 eV, but 19 missed by over 1 eV, and the worst by 3.9 eV. Sorted afterwards, those with a face that is said to be made neutral by a partly filled plane, or with a warning of a field, did no better than predicting no change, and those with a gap of over 6 eV were about 1.2 eV off. The work and the dipole are unchecked. About a fifth of the library was added after this comparison: most of its magnets, ordered alloys and semimetals, every crystal of over 24 atoms, and those with Pr, Nd or a noble gas.", "properties": {"valence offset": {"bar": "missed, with a mean error in a change of 0.92 eV, against a bar of 0.35 and 1.76 for predicting no change", "least_change_taken_as_resolved": "0.95 eV"}, "conduction offset": {"bar": "missed, with a mean error in a change of 0.70 eV, against a bar of 0.35 and 1.42 for predicting no change", "least_change_taken_as_resolved": "0.95 eV"}}}, "warnings": ["Nothing tests how far the two crystals would react in time, or whether this interface could be grown. Other faces, endings or oxygen contents can give very different values."], "substrate": {"formula": "LaSeF", "space_group": "P6_3/mmc", "lattice_lengths_A": [4.205, 4.205, 8.193], "face": "(10-12)", "cells_in_the_ending": 1, "outer_planes_before_relaxing": "LaF, Se₂ at 0.5 Å, LaF at 0.9 Å, LaF at 2.7 Å", "on_the_relaxed_bare_face": "each element's outermost atom lies at a depth of 0.0 Å for F, 0.5 Å for Se and 0.5 Å for La", "hse06_gap_eV": 2.45, "r2scan_rvv10_gap_without_spin_orbit_coupling_eV": 2.08, "spin_orbit_coupling_included": true, "bare_ionisation_energy_eV": 5.16, "bare_electron_affinity_eV": 2.71}, "film": {"formula": "LaInO3", "space_group": "Pnma", "lattice_lengths_A": [5.941, 8.227, 5.723], "face": "(100)", "cells_in_the_ending": 1, "outer_planes_before_relaxing": "O₂, LaO at 0.9 Å, In₂O at 1.3 Å, La at 1.5 Å", "on_the_relaxed_bare_face": "each element's outermost atom lies at a depth of 0.0 Å for O, 0.6 Å for La and 1.0 Å for In", "note": "The lattice lengths are the unstrained crystal's, and the bare levels the strained film's.", "hse06_gap_eV": 4.35, "r2scan_rvv10_gap_without_spin_orbit_coupling_eV": 3.51, "spin_orbit_coupling_included": true, "bare_ionisation_energy_eV": 6.73, "bare_electron_affinity_eV": 2.38}, "fit": "2 cells of LaInO₃(100) on 2 of LaSeF(10-12), with [010] along [1-210], in 92.2 Å² and 224 atoms; the film is strained by +2.2% and −4.2% in the plane and +1.2% along its normal", "values": {"valence_offset_eV": -1.38, "conduction_offset_eV": 0.52, "work_of_separation_J_per_m2": 1.62, "shortest_distance_across_A": 2.21, "interface_dipole_eV": 0.19, "alignment": "straddling (type I), with the lower conduction edge in LaSeF and the higher valence edge in LaSeF"}, "standard_errors": {}, "definitions": {"valence_offset_eV": "The film's valence edge less the substrate's.", "conduction_offset_eV": "The film's conduction edge less the substrate's.", "work_of_separation_J_per_m2": "The energy to part the interface into two relaxed slabs, with the film still strained.", "shortest_distance_across_A": "The shortest distance between an atom of the substrate and one of the film.", "interface_dipole_eV": "How far joining raises the film's levels against the substrate's, from where a common vacuum level puts them."}, "search": ["the learned potential PET-MAD, with D3's dispersion, relaxed 32 placings, and has a work of separation of 1.66 J/m² for this one", "LaSeF ends, before relaxing and in one cell of its face, in LaF, Se₂ at 0.5 Å, LaF at 0.9 Å, LaF at 2.7 Å", "LaInO₃ ends, before relaxing and in one cell of its face, in O₂, LaO at 0.9 Å, In₂O at 1.3 Å, La at 1.5 Å"], "other_endings": [], "bonding": "shortest distance across 2.21 Å (O–La, the film's atom first); contacts within 1.17 times their covalent radii and 0.7 Å of both atoms' shortest: O–La 4.3 per nm² at 2.21–2.33 Å, La–F 2.2 per nm² at 2.41–2.86 Å, In–Se 2.2 per nm² at 2.87 Å, La–Se 1.1 per nm² at 3.17 Å", "structure": {"cell_A": [[8.411, 0.0, 0.0], [0.0, 10.963, 0.0], [0.0, 0.0, 53.76]], "symbols": "La F Se Se La F La F Se Se La F La F Se Se La F La F Se Se La F La F Se Se La F La F Se Se La F La F Se Se La F La F Se Se La F La F Se Se La F La F Se Se La F La F Se Se La F La F Se Se La F La F Se Se La F La F Se Se La F O O La O In In O La O O O O La O In In O La O O O O La O In In O La O O O O La O In In O La O O O O La O In In O La O O O O La O In In O La O O O O La O In In O La O O O O La O In In O La O O O O La O In In O La O O O O La O In In O La O O O O La O In In O La O O O O La O In In O La O O O O La O In In O La O O O O La O In In O La O O", "substrate_atoms": 84, "positions_from_the_learned_potential_A": [[4.21, 4.22, 7.93], [2.11, 10.0, 7.42], [4.2, 7.38, 8.11], [2.1, 2.07, 7.89], [0.0, 10.4, 8.37], [2.1, 5.15, 8.35], [2.1, 6.84, 10.2], [4.21, 1.19, 10.18], [2.1, 9.87, 10.72], [4.2, 4.35, 10.78], [2.11, 1.96, 11.16], [0.0, 7.52, 11.25], [4.21, 9.1, 13.01], [2.1, 3.62, 13.01], [4.21, 1.28, 13.46], [2.1, 6.76, 13.46], [0.0, 4.43, 13.91], [2.1, 9.91, 13.91], [2.1, 0.56, 15.73], [4.21, 6.04, 15.73], [2.1, 3.7, 16.18], [4.21, 9.18, 16.18], [2.1, 6.85, 16.63], [0.0, 1.37, 16.63], [4.21, 2.98, 18.45], [2.1, 8.46, 18.45], [4.21, 6.12, 18.9], [2.1, 0.64, 18.9], [0.0, 9.27, 19.36], [2.1, 3.79, 19.36], [2.1, 5.46, 21.09], [4.22, 10.79, 21.3], [2.1, 8.49, 21.61], [4.24, 2.96, 21.44], [2.11, 0.68, 22.17], [0.09, 6.01, 22.3], [4.29, 7.97, 24.04], [2.11, 2.55, 23.78], [0.13, 0.18, 24.53], [2.1, 5.51, 25.04], [8.39, 3.42, 24.36], [2.11, 8.57, 24.71], [0.0, 4.22, 7.93], [6.31, 10.0, 7.42], [8.41, 7.38, 8.11], [6.31, 2.07, 7.89], [4.21, 10.4, 8.37], [6.31, 5.15, 8.35], [6.31, 6.84, 10.2], [0.0, 1.19, 10.18], [6.31, 9.87, 10.72], [8.41, 4.35, 10.78], [6.31, 1.96, 11.16], [4.21, 7.52, 11.25], [8.41, 9.1, 13.01], [6.31, 3.62, 13.01], [8.41, 1.28, 13.46], [6.31, 6.76, 13.46], [4.21, 4.43, 13.91], [6.31, 9.91, 13.91], [6.31, 0.56, 15.73], [8.41, 6.04, 15.73], [6.31, 3.7, 16.18], [8.41, 9.18, 16.18], [6.31, 6.85, 16.63], [4.21, 1.37, 16.63], [8.41, 2.98, 18.45], [6.31, 8.46, 18.45], [8.41, 6.12, 18.9], [6.31, 0.64, 18.9], [4.21, 9.27, 19.36], [6.31, 3.79, 19.36], [6.31, 5.42, 21.18], [8.4, 10.79, 21.31], [6.31, 8.45, 21.6], [8.37, 2.96, 21.44], [6.31, 0.62, 22.22], [4.11, 6.01, 22.31], [8.33, 7.97, 24.04], [6.31, 2.36, 23.92], [4.08, 0.18, 24.53], [6.31, 5.58, 24.45], [4.23, 3.42, 24.36], [6.31, 8.89, 24.74], [4.07, 4.66, 46.34], [0.14, 4.66, 46.33], [6.31, 3.9, 45.76], [2.11, 1.64, 45.65], [0.1, 1.0, 45.35], [4.12, 1.0, 45.36], [6.31, 6.16, 45.31], [2.11, 3.92, 45.22], [4.74, 2.73, 44.29], [7.88, 2.72, 44.29], [3.76, 5.54, 43.5], [0.46, 5.55, 43.49], [6.31, 1.2, 42.82], [2.1, 3.21, 42.76], [0.02, 3.77, 42.45], [4.19, 3.78, 42.45], [6.31, 4.35, 42.24], [2.11, 6.42, 42.04], [4.72, 2.09, 41.25], [7.91, 2.09, 41.25], [3.7, 4.83, 40.61], [0.51, 4.83, 40.6], [6.32, 3.68, 39.78], [2.12, 1.64, 39.69], [0.01, 1.05, 39.42], [4.21, 1.05, 39.43], [6.31, 5.94, 39.16], [2.1, 3.91, 39.06], [4.72, 2.75, 38.24], [7.91, 2.75, 38.24], [3.7, 5.49, 37.6], [0.52, 5.49, 37.6], [6.31, 1.17, 36.78], [2.1, 3.2, 36.68], [0.01, 3.79, 36.42], [4.21, 3.79, 36.42], [6.32, 4.38, 36.15], [2.11, 6.41, 36.06], [4.72, 2.09, 35.24], [7.91, 2.09, 35.24], [3.7, 4.83, 34.59], [0.51, 4.83, 34.59], [6.32, 3.68, 33.77], [2.12, 1.64, 33.67], [0.01, 1.05, 33.41], [4.21, 1.05, 33.41], [6.31, 5.94, 33.15], [2.1, 3.91, 33.05], [4.72, 2.75, 32.23], [7.91, 2.75, 32.23], [3.65, 5.44, 31.65], [0.56, 5.44, 31.65], [6.31, 1.18, 30.71], [2.11, 3.16, 30.44], [0.01, 3.77, 30.46], [4.21, 3.78, 30.46], [6.31, 4.3, 30.21], [2.11, 6.55, 30.17], [4.64, 2.09, 29.21], [7.98, 2.09, 29.21], [3.72, 4.92, 28.69], [0.49, 4.91, 28.69], [6.31, 3.76, 27.85], [2.11, 1.35, 27.51], [8.33, 1.04, 27.28], [4.3, 1.04, 27.28], [6.31, 6.07, 27.65], [2.11, 3.66, 27.59], [4.4, 3.06, 26.53], [8.23, 3.05, 26.53], [4.07, 10.14, 46.34], [0.14, 10.14, 46.33], [6.31, 9.38, 45.76], [2.11, 7.13, 45.65], [0.1, 6.48, 45.35], [4.12, 6.48, 45.36], [6.31, 0.68, 45.31], [2.11, 9.4, 45.22], [4.74, 8.21, 44.29], [7.88, 8.21, 44.29], [3.76, 0.06, 43.5], [0.46, 0.07, 43.49], [6.31, 6.68, 42.82], [2.1, 8.69, 42.76], [0.02, 9.26, 42.45], [4.19, 9.26, 42.45], [6.31, 9.83, 42.24], [2.11, 0.94, 42.04], [4.72, 7.58, 41.25], [7.91, 7.57, 41.25], [3.7, 10.31, 40.61], [0.51, 10.32, 40.6], [6.32, 9.16, 39.78], [2.12, 7.12, 39.69], [0.01, 6.53, 39.42], [4.21, 6.53, 39.43], [6.31, 0.46, 39.16], [2.1, 9.39, 39.06], [4.72, 8.23, 38.24], [7.91, 8.23, 38.24], [3.7, 0.01, 37.6], [0.52, 0.01, 37.6], [6.31, 6.65, 36.78], [2.1, 8.68, 36.68], [0.01, 9.27, 36.42], [4.21, 9.27, 36.42], [6.32, 9.86, 36.15], [2.11, 0.93, 36.06], [4.72, 7.58, 35.24], [7.91, 7.57, 35.24], [3.7, 10.31, 34.59], [0.51, 10.32, 34.59], [6.32, 9.16, 33.77], [2.12, 7.12, 33.67], [0.01, 6.53, 33.41], [4.21, 6.53, 33.41], [6.31, 0.46, 33.15], [2.1, 9.39, 33.05], [4.72, 8.23, 32.23], [7.91, 8.23, 32.23], [3.73, 0.04, 31.57], [0.48, 0.04, 31.57], [6.31, 6.64, 30.73], [2.11, 8.85, 30.66], [8.37, 9.33, 30.39], [4.26, 9.33, 30.39], [6.31, 9.88, 30.04], [2.11, 0.81, 29.97], [4.63, 7.56, 29.38], [8.0, 7.56, 29.38], [3.75, 10.29, 28.48], [0.46, 10.29, 28.48], [6.31, 9.15, 27.52], [2.11, 7.18, 27.86], [0.01, 6.58, 27.55], [4.2, 6.58, 27.55], [6.31, 0.46, 27.29], [2.11, 9.35, 26.99], [4.35, 8.22, 26.34], [8.27, 8.22, 26.34]], "relaxed_positions_A": [[4.21, 4.22, 7.93], [2.11, 10.0, 7.42], [4.2, 7.38, 8.11], [2.1, 2.07, 7.89], [0.0, 10.4, 8.37], [2.1, 5.15, 8.35], [2.1, 6.84, 10.2], [4.21, 1.19, 10.18], [2.1, 9.87, 10.72], [4.2, 4.35, 10.78], [2.11, 1.96, 11.16], [0.0, 7.52, 11.25], [4.21, 9.1, 13.01], [2.1, 3.62, 13.01], [4.21, 1.28, 13.46], [2.1, 6.76, 13.46], [0.0, 4.43, 13.91], [2.1, 9.91, 13.91], [2.1, 0.56, 15.73], [4.21, 6.04, 15.73], [2.1, 3.7, 16.18], [4.21, 9.18, 16.18], [2.1, 6.85, 16.63], [0.0, 1.37, 16.63], [4.21, 2.98, 18.45], [2.1, 8.46, 18.45], [4.21, 6.12, 18.9], [2.1, 0.64, 18.9], [0.0, 9.27, 19.36], [2.1, 3.79, 19.36], [2.1, 5.44, 21.1], [4.22, 10.79, 21.31], [2.1, 8.49, 21.6], [4.24, 2.96, 21.45], [2.1, 0.66, 22.18], [0.1, 6.01, 22.29], [4.28, 7.96, 24.04], [2.1, 2.55, 23.78], [0.12, 0.18, 24.55], [2.1, 5.51, 25.06], [8.39, 3.42, 24.37], [2.1, 8.59, 24.72], [0.0, 4.22, 7.93], [6.31, 10.0, 7.42], [8.41, 7.38, 8.11], [6.31, 2.07, 7.89], [4.21, 10.4, 8.37], [6.31, 5.15, 8.35], [6.31, 6.84, 10.2], [0.0, 1.19, 10.18], [6.31, 9.87, 10.72], [8.41, 4.35, 10.78], [6.31, 1.96, 11.16], [4.21, 7.52, 11.25], [8.41, 9.1, 13.01], [6.31, 3.62, 13.01], [8.41, 1.28, 13.46], [6.31, 6.76, 13.46], [4.21, 4.43, 13.91], [6.31, 9.91, 13.91], [6.31, 0.56, 15.73], [8.41, 6.04, 15.73], [6.31, 3.7, 16.18], [8.41, 9.18, 16.18], [6.31, 6.85, 16.63], [4.21, 1.37, 16.63], [8.41, 2.98, 18.45], [6.31, 8.46, 18.45], [8.41, 6.12, 18.9], [6.31, 0.64, 18.9], [4.21, 9.27, 19.36], [6.31, 3.79, 19.36], [6.31, 5.41, 21.18], [8.39, 10.79, 21.31], [6.31, 8.45, 21.59], [8.38, 2.96, 21.45], [6.31, 0.62, 22.23], [4.1, 6.01, 22.29], [8.34, 7.97, 24.04], [6.31, 2.37, 23.9], [4.09, 0.18, 24.55], [6.31, 5.59, 24.43], [4.23, 3.42, 24.37], [6.31, 8.88, 24.72], [4.07, 4.66, 46.37], [0.14, 4.65, 46.36], [6.31, 3.89, 45.79], [2.1, 1.64, 45.67], [0.1, 0.99, 45.38], [4.11, 0.99, 45.38], [6.31, 6.16, 45.34], [2.11, 3.91, 45.25], [4.74, 2.72, 44.32], [7.88, 2.72, 44.31], [3.75, 5.54, 43.53], [0.45, 5.54, 43.52], [6.31, 1.19, 42.85], [2.1, 3.2, 42.78], [0.02, 3.77, 42.47], [4.19, 3.77, 42.47], [6.31, 4.34, 42.27], [2.11, 6.42, 42.07], [4.72, 2.09, 41.28], [7.9, 2.08, 41.27], [3.7, 4.82, 40.63], [0.51, 4.83, 40.63], [6.32, 3.67, 39.81], [2.11, 1.63, 39.71], [0.01, 1.05, 39.45], [4.21, 1.04, 39.45], [6.31, 5.94, 39.19], [2.1, 3.9, 39.09], [4.72, 2.74, 38.27], [7.91, 2.74, 38.27], [3.7, 5.48, 37.63], [0.52, 5.49, 37.63], [6.31, 1.16, 36.8], [2.1, 3.2, 36.71], [0.0, 3.78, 36.44], [4.21, 3.78, 36.45], [6.32, 4.37, 36.18], [2.11, 6.41, 36.09], [4.72, 2.09, 35.26], [7.9, 2.08, 35.26], [3.7, 4.82, 34.62], [0.51, 4.83, 34.62], [6.32, 3.67, 33.8], [2.11, 1.63, 33.7], [0.01, 1.05, 33.44], [4.21, 1.04, 33.44], [6.31, 5.94, 33.18], [2.1, 3.9, 33.08], [4.72, 2.74, 32.26], [7.91, 2.74, 32.26], [3.65, 5.44, 31.67], [0.55, 5.43, 31.67], [6.31, 1.17, 30.74], [2.11, 3.15, 30.48], [0.01, 3.76, 30.49], [4.21, 3.76, 30.49], [6.31, 4.29, 30.25], [2.1, 6.54, 30.2], [4.63, 2.08, 29.22], [7.99, 2.08, 29.22], [3.72, 4.91, 28.73], [0.49, 4.91, 28.73], [6.31, 3.74, 27.9], [2.11, 1.34, 27.52], [8.33, 1.03, 27.28], [4.29, 1.03, 27.28], [6.31, 6.03, 27.65], [2.11, 3.65, 27.63], [4.39, 3.06, 26.55], [8.23, 3.06, 26.55], [4.07, 10.14, 46.37], [0.14, 10.13, 46.36], [6.31, 9.37, 45.79], [2.1, 7.12, 45.67], [0.1, 6.47, 45.38], [4.11, 6.47, 45.38], [6.31, 0.68, 45.34], [2.11, 9.39, 45.25], [4.74, 8.2, 44.32], [7.88, 8.2, 44.31], [3.75, 0.06, 43.53], [0.45, 0.06, 43.52], [6.31, 6.67, 42.85], [2.1, 8.68, 42.78], [0.02, 9.25, 42.47], [4.19, 9.25, 42.47], [6.31, 9.83, 42.27], [2.11, 0.93, 42.07], [4.72, 7.57, 41.28], [7.9, 7.56, 41.27], [3.7, 10.3, 40.63], [0.51, 10.31, 40.63], [6.32, 9.15, 39.81], [2.11, 7.11, 39.71], [0.01, 6.53, 39.45], [4.21, 6.52, 39.45], [6.31, 0.46, 39.19], [2.1, 9.38, 39.09], [4.72, 8.23, 38.27], [7.91, 8.22, 38.27], [3.7, -0.0, 37.63], [0.52, 0.0, 37.63], [6.31, 6.64, 36.8], [2.1, 8.68, 36.71], [0.0, 9.27, 36.44], [4.21, 9.27, 36.45], [6.32, 9.85, 36.18], [2.11, 0.92, 36.09], [4.72, 7.57, 35.26], [7.9, 7.56, 35.26], [3.7, 10.3, 34.62], [0.51, 10.31, 34.62], [6.32, 9.15, 33.8], [2.11, 7.11, 33.7], [0.01, 6.53, 33.44], [4.21, 6.52, 33.44], [6.31, 0.46, 33.18], [2.1, 9.38, 33.08], [4.72, 8.23, 32.26], [7.91, 8.22, 32.26], [3.73, 0.04, 31.59], [0.48, 0.04, 31.59], [6.31, 6.63, 30.75], [2.11, 8.85, 30.68], [8.36, 9.32, 30.41], [4.26, 9.32, 30.42], [6.31, 9.88, 30.08], [2.11, 0.81, 29.99], [4.65, 7.57, 29.38], [7.97, 7.57, 29.38], [3.75, 10.29, 28.5], [0.46, 10.29, 28.5], [6.31, 9.14, 27.57], [2.11, 7.16, 27.89], [0.0, 6.56, 27.57], [4.21, 6.56, 27.57], [6.31, 0.46, 27.33], [2.11, 9.34, 27.01], [4.36, 8.21, 26.36], [8.26, 8.21, 26.36]], "largest_force_eV_per_A": 0.02}, "run_times": ["structure search with the learned potential PET-MAD and D3 (224 atoms): 528 s on 16 vCPUs (AMD EPYC).", "r²SCAN+rVV10 potentials and edges of a bulk crystal in our DFT code, 2 runs (6 to 20 atoms): 6 to 13 s each on 16 vCPUs (AMD EPYC).", "HSE06 band edges of a bulk crystal in our DFT code (6 atoms): 10 s on 16 vCPUs (AMD EPYC).", "HSE06 band edges of a bulk crystal in our DFT code (20 atoms): 16 s on 60 vCPUs (AMD EPYC).", "r²SCAN+rVV10 relaxation of a slab in our DFT code, 3 runs (84 to 224 atoms): 69 to 833 s each on 16 vCPUs (AMD EPYC, Intel Xeon).", "r²SCAN+rVV10 single point of a slab in our DFT code, 3 runs (84 to 224 atoms): 74 to 466 s each on 16 vCPUs (AMD EPYC, Intel Xeon)."]}